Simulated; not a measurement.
{"formula": "In7S10", "space_group": "R32", "property": "Bader charges", "method": {"name": "r²SCAN+rVV10, with Bader's analysis of the density", "program": "our DFT code", "known_error": "In our tests on over 100 crystals, our DFT code's and VASP's mean charges of an element differed by 0.01 e in the median, and by about 0.3 e at most, in perchlorates, where our DFT code's match a calculation with all the electrons."}, "notes": ["Sites are numbered by element in the order of the structure's list, and are given only where an element's atoms differ by 0.05 e or more.", "A Bader charge is not an oxidation state: in a salt it's usually smaller, and in an alloy it also counts how the atoms share the space.", "Our own script averages the atoms' charges, and gives any maximum of the density on a bond between two like atoms of a non-metal or metalloid to those atoms.", "The remaining notes are on the crystal's structure and ground state.", "The gap in r²SCAN+rVV10 is typically 20 to 30% too narrow, by our tests."], "structure": {"cell": {"a": 13.329, "c": 17.435}, "sites": [["In", "6c", 0, 0, 0.0782], ["In", "18f", -0.0034, 0.5718, 0.7475], ["In", "18f", 0.0937, 0.8954, 0.27], ["S", "6c", 0, 0, 0.3274], ["S", "9d", 0.3963, 0, 0], ["S", "9e", 0.8336, 0, 0.5], ["S", "18f", 0.0342, 0.5759, 0.3948], ["S", "18f", 0.0482, 0.1934, 0.1324]], "relaxed_in": "r²SCAN+rVV10", "starting_structure": "a guess, made by putting other elements into another crystal's structure, and relaxing or resizing it with learned potentials"}, "values": {"mean_charges_e": {"In": 1.27, "S": -0.89}, "charges_of_unlike_sites_e": {"In1": 0.93, "In2": 1.32, "In3": 1.33, "S1": -0.9, "S2": -0.86, "S3": -0.84, "S4": -0.91, "S5": -0.89}, "mean_basin_volumes_Å3": {"In": 18.9, "S": 31.3}}, "ground_state": {"method": "r²SCAN+rVV10", "program": "our DFT code", "energy_above_hull_meV_per_atom": 64, "magnetic_order": "none"}, "run_times": {"this_property": ["Our DFT code, r²SCAN+rVV10 single point with Bader charges (34 atoms, 54 k-points): 26 s on 16 vCPUs (AMD EPYC)."]}}